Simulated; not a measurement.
{"series": "Reactions of WF6, by its W–F, at models of a dielectric's sites", "what_changes": "the site", "about": "These values are gathered from the members' own records, and the series may have further members that aren't given here. A pair of members is compared in the methods that have both. The methods disagree on it if two put it in opposite orders, each by more than any stated margin, and it's otherwise too close to tell if one is within that margin. Signs are counted likewise. A percentage is null where the mean size is within the margin. Agreement between methods doesn't show that they're right.", "quantities": [{"quantity": "the reaction's enthalpy at 298 K, in kJ/mol", "methods_and_checks": ["Single points in def2-TZVPD in PySCF, on ωB97X-D3(BJ) structures (or in a few cases ωB97X-V's) that the learned potential OrbMol-v2 proposed, with harmonic thermal terms. Each is one reaction of free molecules in the gas, which was listed by rule, and the pair may react faster in another way. Against measurements on small molecules, ωB97M-V missed three of our five marks. Its reaction enthalpies are off by 7 kJ/mol on average (8%) in 27 cases with no transition metal, which passed, and by 20 (24%) in 14 with one, which missed. Its 16 rates of abstraction are off threefold on average, which passed. Its 12 other rates are off twentyfold, and their changes between like cases by 106%, which missed. The worst are its only two of transition metals: Ti(NMe2)4 with NH3 is ten million times too slow, for no known reason, and Fe(CO)4 with H2, which changes spin, 20,000 times too fast. Its 20 activation energies are off by 7 kJ/mol (42%), which missed. In that order CCSD(T), which lacks that Ti case, is off by 6%, 16%, elevenfold, eightfold and 21%. Four more cases have no calculated rate. Nearly all the rates are of silanes and germanes, and none is of Mo, W, Ru, Rh or Ir, nor of an exchange between centres, a silylation, an addition to an oxo or a transfer of O. The second reactant is a small molecule that stands for one site of a surface, and its other groups only cap the bonds that would go on into the solid. It's free in the gas, so it lacks the solid's stiffness, crowding and neighbouring sites, and a cap that bends round and binds can set a value or a trend. Each molecule is taken as a monomer, though some dimerise, as many of Al's do. No site's model was checked against a measurement on a surface. So a small difference between two sites may be chance."], "members": [{"member": "a K centre, which is a threefold Si with an unpaired electron (silicon nitride, as Si(NH2)3): WF6 + Si(NH2)3 → WF5 + SiF(NH2)3", "note": "The pair has a bound form at -353 kJ/mol in ωB97M-V, far under both the free reactants and the products. Unless only a cap holds that, the molecule may stay on the site instead, or react in another way. Its own record has other doubts.", "ωB97M-V": -202.8, "PW6B95-D3(BJ)": -183.7, "PBE0-D3(BJ)": -171.6, "r²SCAN-D4": -134.8}, {"member": "a carbosilane ring of two Si (a low-k SiOCH, as cyclo[CH2SiH2CH2SiH2]), at its Si–C: WF6 + cyclo[CH2SiH2CH2SiH2] → W(CH2SiH2CH2SiH2F)F5", "ωB97M-V": -67.7, "PW6B95-D3(BJ)": -68.1, "PBE0-D3(BJ)": -63.5, "r²SCAN-D4": -59.4}, {"member": "a chloride (silica, as SiCl(OSiH3)3), at its Si–Cl: WF6 + SiCl(OSiH3)3 → WClF5 + SiF(OSiH3)3", "ωB97M-V": -8.5, "PW6B95-D3(BJ)": -18.5, "PBE0-D3(BJ)": -13.0, "r²SCAN-D4": -13.7}, {"member": "a geminal silanol (silica, as Si(OH)2(OSiH3)2), at its H–OSi(OH)(OSiH3)2: WF6 + Si(OH)2(OSiH3)2 → W(OSi(OH)(OSiH3)2)F5 + HF", "ωB97M-V": -12.8, "PW6B95-D3(BJ)": -22.9, "PBE0-D3(BJ)": -16.6, "r²SCAN-D4": -6.9}, {"member": "a hydride (silica, as SiH(OSiH3)3), at its H–Si(OSiH3)3: WF6 + SiH(OSiH3)3 → W(Si(OSiH3)3)F5 + HF", "ωB97M-V": 146.8, "PW6B95-D3(BJ)": 138.8, "PBE0-D3(BJ)": 143.3, "r²SCAN-D4": 168.8}, {"member": "a hydride (silica, as SiH(OSiH3)3), at its Si–H: WF6 + SiH(OSiH3)3 → WHF5 + SiF(OSiH3)3", "ωB97M-V": 12.9, "PW6B95-D3(BJ)": 16.2, "PBE0-D3(BJ)": 18.0, "r²SCAN-D4": 26.4}, {"member": "a hydride on nitride (silicon nitride, as SiH(NH2)3), at its Si–H: WF6 + SiH(NH2)3 → WHF5 + SiF(NH2)3", "note": "Its own record has doubts.", "ωB97M-V": 1.3, "PW6B95-D3(BJ)": 4.2, "PBE0-D3(BJ)": 7.5, "r²SCAN-D4": 16.2}, {"member": "a hydroperoxide (silica, as Si(OOH)(OSiH3)3), at its H–OOSi(OSiH3)3: WF6 + Si(OOH)(OSiH3)3 → W(OOSi(OSiH3)3)F5 + HF", "note": "In the product the new group has bent back and binds the metal again (W–O 2.09 Å, order 0.49), which lowers its enthalpy and entropy. A surface may not allow that, unless it's by a neighbouring group of the site itself.", "ωB97M-V": 7.5, "PW6B95-D3(BJ)": -3.1, "PBE0-D3(BJ)": 7.3, "r²SCAN-D4": 6.9}, {"member": "a lone silanol (silica, as Si(OH)(OSiH3)3), at its H–OSi(OSiH3)3: WF6 + Si(OH)(OSiH3)3 → W(OSi(OSiH3)3)F5 + HF", "ωB97M-V": -13.3, "PW6B95-D3(BJ)": -23.6, "PBE0-D3(BJ)": -17.1, "r²SCAN-D4": -7.0}, {"member": "a lone silanol (silica, as Si(OH)(OSiH3)3), at its Si–OH: WF6 + Si(OH)(OSiH3)3 → W(OH)F5 + SiF(OSiH3)3", "note": "Its own record has doubts.", "ωB97M-V": -21.4, "PW6B95-D3(BJ)": -27.3, "PBE0-D3(BJ)": -23.0, "r²SCAN-D4": -18.7}, {"member": "a lone silanol, in its smallest model (silica, as SiH3OH), at its H–OSiH3: WF6 + SiH3OH → W(OSiH3)F5 + HF", "ωB97M-V": -13.0, "PW6B95-D3(BJ)": -20.1, "PBE0-D3(BJ)": -17.6, "r²SCAN-D4": -8.0}, {"member": "a methoxy group (silica, as Si(OCH3)(OSiH3)3), at its C–OSi(OSiH3)3: WF6 + Si(OCH3)(OSiH3)3 → W(OSi(OSiH3)3)F5 + CH3F", "ωB97M-V": -14.5, "PW6B95-D3(BJ)": -26.9, "PBE0-D3(BJ)": -17.2, "r²SCAN-D4": -10.9}, {"member": "a methoxy group (silica, as Si(OCH3)(OSiH3)3), at its Si–OCH3: WF6 + Si(OCH3)(OSiH3)3 → W(CH3O)F5 + SiF(OSiH3)3", "note": "Its own record has doubts.", "ωB97M-V": -48.9, "PW6B95-D3(BJ)": -59.4, "PBE0-D3(BJ)": -54.2, "r²SCAN-D4": -50.4}, {"member": "a methyl (a low-k SiOCH, as Si(CH3)(OSiH3)3), at its Si–CH3: WF6 + Si(CH3)(OSiH3)3 → W(CH3)F5 + SiF(OSiH3)3", "ωB97M-V": 25.1, "PW6B95-D3(BJ)": 24.2, "PBE0-D3(BJ)": 28.9, "r²SCAN-D4": 33.6}, {"member": "a pair of neighbouring silanols (silica, as HOSiH2OSiH2OH), at its H–OSiH2OSiH2OH: WF6 + HOSiH2OSiH2OH → W(OSiH2OSiH2OH)F5 + HF", "ωB97M-V": -19.5, "PW6B95-D3(BJ)": -26.9, "PBE0-D3(BJ)": -25.3, "r²SCAN-D4": -14.8}, {"member": "a phenolic hydroxyl (an oxidised carbon mask, or a resist, as C6H5OH), at its H–OC6H5: WF6 + C6H5OH → W(OC6H5)F5 + HF", "ωB97M-V": -1.7, "PW6B95-D3(BJ)": -13.8, "PBE0-D3(BJ)": -10.4, "r²SCAN-D4": -2.7}, {"member": "a silanol beside a fluoride (silica, as SiF(OH)(OSiH3)2), at its H–OSiF(OSiH3)2: WF6 + SiF(OH)(OSiH3)2 → W(OSiF(OSiH3)2)F5 + HF", "ωB97M-V": -5.6, "PW6B95-D3(BJ)": -14.4, "PBE0-D3(BJ)": -9.0, "r²SCAN-D4": 0.1}, {"member": "a silanol beside a methyl (a low-k SiOCH, as Si(OH)(CH3)(OSiH3)2), at its H–OSi(CH3)(OSiH3)2: WF6 + Si(OH)(CH3)(OSiH3)2 → W(OSi(CH3)(OSiH3)2)F5 + HF", "ωB97M-V": -20.0, "PW6B95-D3(BJ)": -30.2, "PBE0-D3(BJ)": -23.9, "r²SCAN-D4": -13.2}, {"member": "a silanol on nitride (silicon nitride, as Si(OH)(NH2)3), at its H–OSi(NH2)3: WF6 + Si(OH)(NH2)3 → W(OSi(NH2)3)F5 + HF", "ωB97M-V": -29.7, "PW6B95-D3(BJ)": -36.9, "PBE0-D3(BJ)": -34.0, "r²SCAN-D4": -23.9}, {"member": "a silanone, which is an Si=O (silica, as Si(O)(OSiH3)2), at its Si–O: WF6 + Si(O)(OSiH3)2 → W(OSiF(OSiH3)2)F5", "ωB97M-V": -344.3, "PW6B95-D3(BJ)": -349.9, "PBE0-D3(BJ)": -346.3, "r²SCAN-D4": -339.9}, {"member": "a silazane ring of two Si (silicon nitride, as cyclo[NHSiH2NHSiH2]), at its H–cyclo[NSiH2NHSiH2]: WF6 + cyclo[NHSiH2NHSiH2] → W(cyclo[NSiH2NHSiH2])F5 + HF", "note": "Its own record has doubts.", "ωB97M-V": 20.1, "PW6B95-D3(BJ)": 11.6, "PBE0-D3(BJ)": 12.6, "r²SCAN-D4": 27.4}, {"member": "a silazane ring of two Si (silicon nitride, as cyclo[NHSiH2NHSiH2]), at its Si–N: WF6 + cyclo[NHSiH2NHSiH2] → W(NHSiH2NHSiH2F)F5", "note": "Its own record has doubts.", "ωB97M-V": -135.1, "PW6B95-D3(BJ)": -136.2, "PBE0-D3(BJ)": -135.6, "r²SCAN-D4": -132.6}, {"member": "a siloxane ring of four Si (silica, as cyclo[OSiH2OSiH2OSiH2OSiH2]), at its Si–O: WF6 + cyclo[OSiH2OSiH2OSiH2OSiH2] → W(OSiH2OSiH2OSiH2OSiH2F)F5", "note": "Its own record has doubts.", "ωB97M-V": -57.1, "PW6B95-D3(BJ)": -68.1, "PBE0-D3(BJ)": -57.1, "r²SCAN-D4": -54.0}, {"member": "a siloxane ring of three Si (silica, as cyclo[OSiH2OSiH2OSiH2]), at its Si–O: WF6 + cyclo[OSiH2OSiH2OSiH2] → W(OSiH2OSiH2OSiH2F)F5", "note": "Its own record has doubts.", "ωB97M-V": -68.5, "PW6B95-D3(BJ)": -77.2, "PBE0-D3(BJ)": -69.0, "r²SCAN-D4": -66.6}, {"member": "a siloxane ring of two Si (silica, as cyclo[OSiH2OSiH2]), at its Si–O: WF6 + cyclo[OSiH2OSiH2] → W(OSiH2OSiH2F)F5", "note": "Its own record has doubts.", "ωB97M-V": -174.3, "PW6B95-D3(BJ)": -177.0, "PBE0-D3(BJ)": -175.6, "r²SCAN-D4": -173.7}, {"member": "a twofold Si, which is a silylene (silica, as SiH3OSiOSiH3): WF6 + SiH3OSiOSiH3 → W(SiF(OSiH3)2)F5", "ωB97M-V": -131.5, "PW6B95-D3(BJ)": -141.2, "PBE0-D3(BJ)": -143.0, "r²SCAN-D4": -138.2}, {"member": "an E′ centre, which is a threefold Si with an unpaired electron (silica, as Si(OSiH3)3): WF6 + Si(OSiH3)3 → WF5 + SiF(OSiH3)3", "note": "Its own record has doubts.", "ωB97M-V": -203.0, "PW6B95-D3(BJ)": -185.6, "PBE0-D3(BJ)": -173.7, "r²SCAN-D4": -134.4}, {"member": "an amino group (silicon nitride, as Si(NH2)4), at its H–NHSi(NH2)3: WF6 + Si(NH2)4 → W(NHSi(NH2)3)F5 + HF", "ωB97M-V": 33.7, "PW6B95-D3(BJ)": 24.9, "PBE0-D3(BJ)": 27.4, "r²SCAN-D4": 41.7}, {"member": "an amino group (silicon nitride, as Si(NH2)4), at its Si–NH2: WF6 + Si(NH2)4 → W(NH2)F5 + SiF(NH2)3", "note": "Its own record has doubts.", "ωB97M-V": -46.3, "PW6B95-D3(BJ)": -52.9, "PBE0-D3(BJ)": -47.4, "r²SCAN-D4": -42.8}, {"member": "an amino group on oxide (silicon oxynitride, as Si(NH2)(OSiH3)3), at its H–NHSi(OSiH3)3: WF6 + Si(NH2)(OSiH3)3 → W(NHSi(OSiH3)3)F5 + HF", "ωB97M-V": 40.0, "PW6B95-D3(BJ)": 28.1, "PBE0-D3(BJ)": 35.0, "r²SCAN-D4": 48.7}, {"member": "an amino group on oxide (silicon oxynitride, as Si(NH2)(OSiH3)3), at its Si–NH2: WF6 + Si(NH2)(OSiH3)3 → W(NH2)F5 + SiF(OSiH3)3", "ωB97M-V": -34.8, "PW6B95-D3(BJ)": -42.1, "PBE0-D3(BJ)": -36.2, "r²SCAN-D4": -31.6}, {"member": "an imide bridge (silicon nitride, as SiH3NHSiH3), at its H–N(SiH3)2: WF6 + SiH3NHSiH3 → W(N(SiH3)2)F5 + HF", "ωB97M-V": 43.4, "PW6B95-D3(BJ)": 36.0, "PBE0-D3(BJ)": 39.8, "r²SCAN-D4": 50.3}, {"member": "an oxygen vacancy, which is an Si–Si bond (silica, as Si(OH)3(Si(OH)3)), at its Si–Si(OH)3: WF6 + Si(OH)3(Si(OH)3) → W(Si(OH)3)F5 + SiF(OH)3", "ωB97M-V": -31.6, "PW6B95-D3(BJ)": -29.6, "PBE0-D3(BJ)": -17.6, "r²SCAN-D4": -11.3}, {"member": "boron's hydroxyl (silica, as B(OH)(OSiH3)2), at its H–OB(OSiH3)2: WF6 + B(OH)(OSiH3)2 → W(OB(OSiH3)2)F5 + HF", "ωB97M-V": 12.7, "PW6B95-D3(BJ)": 4.4, "PBE0-D3(BJ)": 7.5, "r²SCAN-D4": 17.4}], "agreement": {"margin": 4.0, "all methods": {"on_each_member's_sign": {"agree": 30, "disagree": 0, "too_close_to_tell": 4}, "on_each_pair's_order": {"agree": 504, "disagree": 10, "too_close_to_tell": 47}}, "PW6B95-D3(BJ) against ωB97M-V": {"on_each_member's_sign": {"agree": 31, "disagree": 0, "too_close_to_tell": 3}, "on_each_pair's_order": {"agree": 523, "disagree": 2, "too_close_to_tell": 36}, "mean_difference": -5.44, "mean_absolute_difference_as_percent_of_the_mean_size": 13.4, "mean_absolute_difference_in_changes_between_members_as_percent_of_their_mean_size": 7.9}, "PBE0-D3(BJ) against ωB97M-V": {"on_each_member's_sign": {"agree": 32, "disagree": 0, "too_close_to_tell": 2}, "on_each_pair's_order": {"agree": 523, "disagree": 4, "too_close_to_tell": 34}, "mean_difference": -0.241, "mean_absolute_difference_as_percent_of_the_mean_size": 9.6, "mean_absolute_difference_in_changes_between_members_as_percent_of_their_mean_size": 9.1}, "r²SCAN-D4 against ωB97M-V": {"on_each_member's_sign": {"agree": 31, "disagree": 0, "too_close_to_tell": 3}, "on_each_pair's_order": {"agree": 517, "disagree": 7, "too_close_to_tell": 37}, "mean_difference": 9.13, "mean_absolute_difference_as_percent_of_the_mean_size": 16.6, "mean_absolute_difference_in_changes_between_members_as_percent_of_their_mean_size": 14.4}}}, {"quantity": "the enthalpy of the fastest path's highest saddle over the free reactants at 298 K, in kJ/mol", "methods_and_checks": ["Single points in def2-TZVPD in PySCF, on ωB97X-D3(BJ) structures (or in a few cases ωB97X-V's) that the learned potential OrbMol-v2 proposed, with harmonic thermal terms. Each is one reaction of free molecules in the gas, which was listed by rule, and the pair may react faster in another way. Against measurements on small molecules, ωB97M-V missed three of our five marks. Its reaction enthalpies are off by 7 kJ/mol on average (8%) in 27 cases with no transition metal, which passed, and by 20 (24%) in 14 with one, which missed. Its 16 rates of abstraction are off threefold on average, which passed. Its 12 other rates are off twentyfold, and their changes between like cases by 106%, which missed. The worst are its only two of transition metals: Ti(NMe2)4 with NH3 is ten million times too slow, for no known reason, and Fe(CO)4 with H2, which changes spin, 20,000 times too fast. Its 20 activation energies are off by 7 kJ/mol (42%), which missed. In that order CCSD(T), which lacks that Ti case, is off by 6%, 16%, elevenfold, eightfold and 21%. Four more cases have no calculated rate. Nearly all the rates are of silanes and germanes, and none is of Mo, W, Ru, Rh or Ir, nor of an exchange between centres, a silylation, an addition to an oxo or a transfer of O. The second reactant is a small molecule that stands for one site of a surface, and its other groups only cap the bonds that would go on into the solid. It's free in the gas, so it lacks the solid's stiffness, crowding and neighbouring sites, and a cap that bends round and binds can set a value or a trend. Each molecule is taken as a monomer, though some dimerise, as many of Al's do. No site's model was checked against a measurement on a surface. So a small difference between two sites may be chance."]}]}